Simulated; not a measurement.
{"property": "how strain changes a point defect's energies", "host": "4H-SiC", "formula": "SiC", "defect": "B on a site of Si paired with B on a site of Si", "symbol": "B_Si–B_Si", "method": "Plane-wave PAW DFT, in a supercell of 400 sites with one k-point at Γ, Gaussian smearing of 0.01 eV and no symmetry, at 0 K and without vibrations, dispersion or spin–orbit coupling. Each charge starts from its own lowest site, structure and spin, which a search of many sites, rebonded shapes and random moves had found in r²SCAN and HSE06, without strain and with an older build. HSE06 relaxed the atoms to 0.005 eV/Å without strain, and to 0.01 at each strain of the series. DD-r²SCAN and r²SCAN each moved the atoms again, without strain. Each method has its own lattice and elastic constants, and its cutoff's middle is 390 eV in HSE06, 450 eV in DD-r²SCAN and 450 eV in r²SCAN. DD-r²SCAN is a dielectric-dependent global hybrid on r²SCAN, whose 15.1% of exact exchange is the inverse of r²SCAN's optical permittivity. G₀W₀ gives only the slope of the host's gap, on r²SCAN's orbitals and lattice and among 6×6×2 k-points. Each relaxed cell was searched for lower electronic states, with an open shell's net spin held. A strained one starts from the unstrained structure and magnetic order, so another form may come lower under strain. Dipoles come from the stress less the perfect supercell's, averaged over the defect's own symmetry. Charged formation energies have Kumagai and Oba's correction, with r²SCAN's static permittivity and its slope in the strain. Their dipoles take the band edge's own slope, in place of the program's estimated offset.", "known_error": "Against measurements, and as a share of their mean size, HSE06 missed the volumes of 12 dopants in Si, Ge, GaAs and diamond by 20% on average, the pressure shifts of 16 levels in Si, Ge, GaAs and InP by 19%, and the traceless dipoles of 6 defects in Si and diamond by 26%, with every clear sign right. Most of those levels' shifts are largely the band's own. No other host was checked, and so no oxide or nitride.", "definitions": "Strain and stress are positive in tension. The conventional cell's a lies along x and its b in the plane of x and y, and tensors are listed as xx, yy, zz, yz, xz and xy. The elastic dipole is minus the formation energy's slope in the strain, with the atoms' chemical potentials fixed. The relaxation volume is that energy's slope in the pressure, where 1 Å³ is 6.24 meV/GPa. It's the crystal's change of volume at a fixed number of sites. An atom's listed neighbours are only its nearest, and may leave out bonds that are over about a tenth longer. A charged defect's values depend on where its electrons go, and have the Fermi level tied to the valence band's top unless they name the conduction band. Where a strain splits either edge, dipoles and slopes take its mean, while the series takes the highest valence state and the lowest conduction one. Under biaxial strain the crystal is a film on the named plane with a free face, and under uniaxial stress a bar along the named direction with free sides, both by linear elasticity. Slopes are for the printed orientation under each equivalent plane or direction. The series takes at each sign the one that lowers the energy most, as if the defect could turn. Each charge is oriented and turned by itself, so the difference of two charges' printed slopes needn't be a level's. The values hold only for the printed form and its copies under the host's symmetry. Any form on an unlike site or along an unlike bond (basal instead of along c, or the reverse) wasn't strained, though it can lie close in energy and have slopes of the other sign.", "notes": ["At the charge -2: In the search this pair lay above its separated parts at every Fermi level, so it isn't bound, and would last only while they can't move."], "host_crystal": {"space_group": "P6_3mc", "a_b_c_Å": {"HSE06": [3.073, 3.073, 10.056], "DD-r²SCAN": [3.069, 3.069, 10.048], "r²SCAN": [3.078, 3.078, 10.077]}, "volume_per_atom_Å3": {"HSE06": 10.28, "DD-r²SCAN": 10.25, "r²SCAN": 10.33}, "bulk_modulus_GPa": {"HSE06": 233, "DD-r²SCAN": 235, "r²SCAN": 227}, "elastic_constants_in_HSE06_GPa": {"C11": 528, "C12": 115, "C13": 58, "C33": 577, "C44": 171, "C66": 207}, "band_gap_eV": {"HSE06": 3.15, "DD-r²SCAN": 3.51, "r²SCAN": 2.61}, "gap_under_pressure_meV_per_GPa": {"HSE06": 2.4, "DD-r²SCAN": 3.0, "r²SCAN": 2.2, "G₀W₀": 4.4}, "dipole_to_add_per_unit_charge_for_the_conduction_band_in_HSE06_eV": [-2.6, -2.6, 6.7, 0.0, 0.0, 0.0]}, "states": [{"charge": 0, "net_spin_μB": 0, "structure_in_HSE06": {"point_group_within_0.1_Å": "1", "in_words": "One B has 3 C at 1.58 to 1.70 Å, and lies 0.15 Å from a site of Si, which in the perfect crystal has 4 neighbours at a mean 1.89 Å. One B has 3 C at 1.62 to 1.63 Å, and lies 0.45 Å from a site of Si, which in the perfect crystal has 4 neighbours at a mean 1.89 Å. The host's other largest moves are C by 0.54 Å.", "nearest_atoms_Å": ["B -0.80 1.49 0.04", "B 0.80 -1.49 -0.04", "C -0.57 -1.19 -0.77", "C 0.60 1.90 -0.68", "C -0.80 1.13 1.63", "C -2.21 1.91 -0.67", "C 2.18 -0.76 -0.69", "C 0.75 -1.58 1.66"]}, "Bader_charges_and_volumes_in_HSE06": "B +1.78 e and 3.2 Å³; B +1.86 e and 3.4 Å³; the perfect host's C -2.87 e and 16.3 Å³; the perfect host's Si +2.87 e and 4.3 Å³", "elastic_dipole_eV": {"HSE06": [-17.3, -10.8, -14.2, 5.7, -0.1, 3.5], "DD-r²SCAN": [-17.1, -10.4, -14.1, 5.6, -0.2, 3.2], "r²SCAN": [-16.3, -11.0, -14.0, 4.6, -0.2, 2.0]}, "relaxation_volume_Å3": {"HSE06": -9.7, "DD-r²SCAN": -9.5, "r²SCAN": -9.7}, "slopes_of_the_formation_energy": {"meV_per_%_of_biaxial_strain": {"(0 0 1)": {"HSE06": 253, "DD-r²SCAN": 249, "r²SCAN": 248}}, "meV_per_%_of_strain_under_uniaxial_stress": {"[1 0 0]": {"HSE06": 139, "DD-r²SCAN": 139, "r²SCAN": 131}, "[1 1 0]": {"HSE06": 43, "DD-r²SCAN": 46, "r²SCAN": 63}, "[0 1 0]": {"HSE06": 117, "DD-r²SCAN": 113, "r²SCAN": 104}}}}, {"charge": -1, "net_spin_μB": 1, "structure_in_HSE06": {"point_group_within_0.04_Å": "1", "in_words": "One B has 4 C at 1.67 to 1.78 Å, and lies on a site of Si, which in the perfect crystal has 4 neighbours at a mean 1.89 Å. One B has 3 C at 1.65 to 1.66 Å, and lies 0.35 Å from a site of Si, which in the perfect crystal has 4 neighbours at a mean 1.89 Å. The largest moments, in μB, are 0.47 on C.", "nearest_atoms_Å": ["B -0.78 1.50 0.06", "B 0.78 -1.50 -0.06", "C 0.63 2.01 -0.63", "C -0.78 1.22 1.69", "C -2.19 2.01 -0.63", "C -0.63 -0.86 -0.69", "C 2.19 -0.67 -0.64", "C 0.76 -1.49 1.70", "C 0.76 -3.18 -0.65"]}, "Bader_charges_and_volumes_in_HSE06": "B +1.78 e and 3.2 Å³; B +1.81 e and 3.4 Å³", "elastic_dipole_eV": {"HSE06": [-18.6, -12.3, -13.6, 2.9, -0.3, -0.8], "DD-r²SCAN": [-18.5, -11.6, -13.3, 3.1, -0.4, -0.8], "r²SCAN": [-18.3, -12.3, -13.0, 2.9, -0.4, -0.7]}, "relaxation_volume_Å3": {"HSE06": -10.2, "DD-r²SCAN": -9.8, "r²SCAN": -10.3}, "relaxation_volume_with_the_Fermi_level_at_the_conduction_band_Å3": {"HSE06": -10.6, "DD-r²SCAN": -10.3, "r²SCAN": -10.6}, "slopes_of_the_formation_energy": {"meV_per_%_of_biaxial_strain": {"(0 0 1)": {"HSE06": 282, "DD-r²SCAN": 277, "r²SCAN": 283}}, "meV_per_%_of_strain_under_uniaxial_stress": {"[1 0 0]": {"HSE06": 150, "DD-r²SCAN": 151, "r²SCAN": 149}, "[1 1 0]": {"HSE06": 100, "DD-r²SCAN": 98, "r²SCAN": 102}, "[0 1 0]": {"HSE06": 85, "DD-r²SCAN": 82, "r²SCAN": 89}}}}, {"charge": -2, "net_spin_μB": 0, "structure_in_HSE06": {"point_group_within_0.1_Å": "m", "in_words": "One B has 4 C at 1.75 to 1.79 Å, and lies on a site of Si, which in the perfect crystal has 4 neighbours at a mean 1.89 Å. A second has the same distances.", "nearest_atoms_Å": ["B -0.74 1.29 0.00", "B 0.74 -1.29 0.00", "C -0.67 -0.39 -0.54", "C 0.66 2.15 -0.58", "C 2.20 -0.50 -0.58", "C -0.77 1.33 1.77", "C 0.77 -1.33 1.77", "C 0.76 -2.98 -0.58", "C -2.20 2.15 -0.58"]}, "Bader_charges_and_volumes_in_HSE06": "B +1.71 e and 3.5 Å³; B +1.71 e and 3.5 Å³", "elastic_dipole_eV": {"HSE06": [-20.5, -20.3, -11.8, 0.1, 0.1, -0.2], "DD-r²SCAN": [-20.2, -19.9, -11.2, 0.1, 0.1, -0.2], "r²SCAN": [-20.1, -19.8, -11.0, 0.1, 0.1, -0.2]}, "relaxation_volume_Å3": {"HSE06": -12.1, "DD-r²SCAN": -11.6, "r²SCAN": -12.0}, "relaxation_volume_with_the_Fermi_level_at_the_conduction_band_Å3": {"HSE06": -12.8, "DD-r²SCAN": -12.6, "r²SCAN": -12.7}, "slopes_of_the_formation_energy": {"meV_per_%_of_biaxial_strain": {"(0 0 1)": {"HSE06": 385, "DD-r²SCAN": 381, "r²SCAN": 380}}, "meV_per_%_of_strain_under_uniaxial_stress": {"[1 0 0], [1 1 0]": {"HSE06": 154, "DD-r²SCAN": 154, "r²SCAN": 154}, "[0 1 0]": {"HSE06": 149, "DD-r²SCAN": 149, "r²SCAN": 149}}}}], "levels": [{"transition": "(0/-1)", "above_the_valence_band_eV": {"HSE06": 0.99, "DD-r²SCAN": 1.03, "r²SCAN": 0.63}, "growth_of_its_distance_from_the_valence_band_meV_per_GPa": {"HSE06": -3, "DD-r²SCAN": -2, "r²SCAN": -3}, "growth_of_its_distance_from_the_conduction_band_meV_per_GPa": {"HSE06": 5, "DD-r²SCAN": 5, "r²SCAN": 6}}, {"transition": "(-1/-2)", "above_the_valence_band_eV": {"HSE06": 1.14, "DD-r²SCAN": 1.35, "r²SCAN": 0.85}, "growth_of_its_distance_from_the_valence_band_meV_per_GPa": {"HSE06": -11, "DD-r²SCAN": -11, "r²SCAN": -11}, "growth_of_its_distance_from_the_conduction_band_meV_per_GPa": {"HSE06": 14, "DD-r²SCAN": 14, "r²SCAN": 13}}], "agreement_of_the_methods": "Each of the defect's volumes and slopes has 3 methods. Of the 19 that aren't close to zero, they agree on every sign, and their range is a median 3% of the largest size. They agree on the order of the charges' volumes.", "series_in_HSE06": {"hydrostatic_pressure": {"volume_change_%": [-1.5, 0.0, 1.5], "pressure_GPa": [3.6, 0.0, -3.38], "band_gap_eV": [3.154, 3.146, 3.137], "charge_0": {"change_in_formation_energy_meV": [-218, 0, 206], "mean_distance_from_B_to_its_3_nearest_C_Å": [1.636, 1.644, 1.651]}, "charge_-1": {"change_in_formation_energy_meV": [-230, 0, 216], "mean_distance_from_B_to_its_4_nearest_C_Å": [1.73, 1.739, 1.748], "mean_distance_from_B_to_its_3_nearest_C_Å": [1.646, 1.651, 1.657]}, "charge_-2": {"change_in_formation_energy_meV": [-270, 0, 257], "mean_distance_from_B_to_its_4_nearest_C_Å": [1.758, 1.769, 1.78]}, "(0/-1)_above_the_valence_band_eV": [0.981, 0.994, 1.004], "(-1/-2)_above_the_valence_band_eV": [1.096, 1.135, 1.176]}, "biaxial_strain_on_(0 0 1)": {"strain_%": [-2.0, -1.0, 0.0, 1.0, 2.0], "stress_GPa": [-13.71, -6.58, 0.0, 6.06, 11.62], "volume_change_per_unit_strain": 1.8, "band_gap_eV": [2.986, 3.073, 3.146, 3.145, 3.042], "rise_of_the_valence_top_beyond_its_mean_slope_meV": [14, 3, 0, 62, 158], "charge_0": {"change_in_formation_energy_meV": [-584, -272, 0, 234, 432], "mean_distance_from_B_to_its_3_nearest_C_Å": [1.629, 1.636, 1.644, 1.651, 1.659]}, "charge_-1": {"change_in_formation_energy_meV": [-670, -308, 0, 201, 330], "mean_distance_from_B_to_its_4_nearest_C_Å": [1.72, 1.729, 1.739, 1.749, 1.76], "mean_distance_from_B_to_its_3_nearest_C_Å": [1.65, 1.649, 1.651, 1.655, 1.66]}, "charge_-2": {"change_in_formation_energy_meV": [-856, -407, 0, 248, 402], "mean_distance_from_B_to_its_4_nearest_C_Å": [1.742, 1.755, 1.769, 1.782, 1.796]}, "(0/-1)_above_the_valence_band_eV": [0.908, 0.958, 0.994, 0.961, 0.892], "(-1/-2)_above_the_valence_band_eV": [0.949, 1.036, 1.135, 1.182, 1.206]}, "uniaxial_stress_along_[1 0 0]_unless_another_is_named": {"strain_%": [-1.0, 0.0, 1.0], "stress_GPa": [-5.12, 0.0, 4.87], "volume_change_per_unit_strain": 0.71, "band_gap_eV": [3.04, 3.146, 3.068], "rise_of_the_valence_top_beyond_its_mean_slope_meV": [55, 0, 50], "charge_0": {"direction": ["[1 0 0]", null, "[1 1 0]"], "change_in_formation_energy_meV": [-141, 0, 27], "mean_distance_from_B_to_its_3_nearest_C_Å": [1.637, 1.644, 1.64]}, "charge_-1": {"direction": ["[1 0 0]", null, "[0 1 0]"], "change_in_formation_energy_meV": [-207, 0, 26], "mean_distance_from_B_to_its_4_nearest_C_Å": [1.734, 1.739, 1.742], "mean_distance_from_B_to_its_3_nearest_C_Å": [1.645, 1.651, 1.65]}, "charge_-2": {"direction": ["[1 0 0]", null, "[0 1 0]"], "change_in_formation_energy_meV": [-268, 0, 47], "mean_distance_from_B_to_its_4_nearest_C_Å": [1.764, 1.769, 1.774]}, "(0/-1)_above_the_valence_band_eV": [0.928, 0.994, 0.993], "(-1/-2)_above_the_valence_band_eV": [1.074, 1.135, 1.156]}}, "run_times": ["HSE06 relaxation and search for lower states of the perfect supercell, in the DFT code (400 atoms): 36 s on one H200.", "HSE06 relaxation and search for lower states, in the DFT code, 3 runs (400 atoms): 29 to 34 s each on one H100.", "HSE06 relaxations and searches for lower states under strain of the perfect supercell, in the DFT code, 4 runs (400 atoms): 63 to 113 s each on one H200.", "HSE06 relaxations and searches for lower states under strain of the perfect supercell, in the DFT code (400 atoms): 61 s on one H100.", "HSE06 relaxations and searches for lower states under strain, in the DFT code, 3 runs (400 atoms): 185 to 241 s each on one H100.", "DD-r²SCAN relaxation and search for lower states of the perfect supercell, in the DFT code (400 atoms): 45 s on one H100.", "DD-r²SCAN relaxation and search for lower states, in the DFT code, 3 runs (400 atoms): 46 to 65 s each on one H100.", "r²SCAN relaxation and search for lower states of the perfect supercell, in the DFT code (400 atoms): 122 s on 16 vCPUs (AMD EPYC).", "r²SCAN relaxation and search for lower states, in the DFT code, 3 runs (400 atoms): 76 to 350 s each on 16 vCPUs (AMD EPYC, Intel Xeon)."]}